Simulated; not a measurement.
{"material": "Fm-3m CaO(100) on Pm-3m SrTiO₃(100)", "family": "junctions of semiconductors and insulators", "design": {"substrate": "SrTiO3", "film": "CaO", "fit": 1}, "method": "One abrupt interface between two stoichiometric slabs in vacuum, at 0 K, with the film strained to the substrate. Indices are on the axes of each space group's standard setting. Each crystal was relaxed beforehand in r²SCAN+rVV10 in VASP. The learned potential PET-MAD ranked its faces and endings, and with D3 chose the arrangement, and but for magnetic metals and some other magnets set the film's thinning and inner displacements and each slab's far face, which DFT holds as they are. r²SCAN+rVV10 in our DFT code (PAW, 480 eV, dipole correction) relaxed up to 6 Å on each side of the interface, and the same atoms of each slab alone, for up to three pairs of endings. The values are those of the pair with the highest work of separation less the cost of its two cuts, which is the potential's less what the bare slabs gain in DFT. Band edges are those of the unstrained bulk crystals in HSE06, plus any spin–orbit shift from r²SCAN in VASP, lined up by the atoms' potentials in each slab's middle, and followed to the interface along any field there.", "check_against_measurements": {"summary": "The valence offsets were compared with published measurements on 103 pairs, whatever face was measured, and the conduction offsets on 40, many of them derived from measured gaps. They were 0.91 and 0.93 eV off (root mean square). Half of the valence offsets were within 0.38 eV, but 19 missed by over 1 eV, and the worst by 3.9 eV. Sorted afterwards, those with a face that is said to be made neutral by a partly filled plane, or with a warning of a field, did no better than predicting no change, and those with a gap of over 6 eV were about 1.2 eV off. The work and the dipole are unchecked. About a fifth of the library was added after this comparison: most of its magnets, ordered alloys and semimetals, every crystal of over 24 atoms, and those with Pr, Nd or a noble gas.", "properties": {"valence offset": {"bar": "missed, with a mean error in a change of 0.92 eV, against a bar of 0.35 and 1.76 for predicting no change", "least_change_taken_as_resolved": "0.95 eV"}, "conduction offset": {"bar": "missed, with a mean error in a change of 0.70 eV, against a bar of 0.35 and 1.42 for predicting no change", "least_change_taken_as_resolved": "0.95 eV"}}}, "known_limit": "Our DFT code often warns that a k-mesh, which is shifted off Γ, lacks the crystal's symmetry. For 107 bulk crystals with that warning, the HSE06 gaps were within 0.1 eV of VASP's. Its effect on the slabs is untested.", "warnings": ["Nothing tests how far the two crystals would react in time, or whether this interface could be grown. Other faces, endings or oxygen contents can give very different values."], "substrate": {"formula": "SrTiO3", "space_group": "Pm-3m", "lattice_lengths_A": [3.902, 3.902, 3.902], "face": "(100)", "cells_in_the_ending": 1, "outer_planes_before_relaxing": "TiO₂, SrO at 2.0 Å", "on_the_relaxed_bare_face": "each element's outermost atom lies at a depth of 0.0 Å for O, 0.1 Å for Ti and 1.8 Å for Sr", "hse06_gap_eV": 3.34, "r2scan_rvv10_gap_without_spin_orbit_coupling_eV": 2.27, "spin_orbit_coupling_included": true, "bare_ionisation_energy_eV": 7.15, "bare_electron_affinity_eV": 3.82}, "film": {"formula": "CaO", "space_group": "Fm-3m", "lattice_lengths_A": [4.793, 4.793, 4.793], "face": "(100)", "cells_in_the_ending": 1, "outer_planes_before_relaxing": "CaO, CaO at 2.4 Å", "on_the_relaxed_bare_face": "each element's outermost atom lies at a depth of 0.0 Å for Ca and 0.0 Å for O", "note": "The lattice lengths are the unstrained crystal's, and the bare levels the strained film's.", "hse06_gap_eV": 5.31, "r2scan_rvv10_gap_without_spin_orbit_coupling_eV": 4.16, "spin_orbit_coupling_included": false, "bare_ionisation_energy_eV": 5.44, "bare_electron_affinity_eV": 0.12}, "fit": "5 cells of CaO(100) on 4 of SrTiO₃(100), with [031] along [010], in 60.9 Å² and 180 atoms; the film is strained by +3.0% and +3.0% in the plane and −1.2% along its normal", "values": {"valence_offset_eV": -0.73, "conduction_offset_eV": 1.25, "work_of_separation_J_per_m2": 1.27, "shortest_distance_across_A": 2.14, "interface_dipole_eV": -2.45, "alignment": "straddling (type I), with the lower conduction edge in SrTiO₃ and the higher valence edge in SrTiO₃"}, "standard_errors": {}, "definitions": {"valence_offset_eV": "The film's valence edge less the substrate's.", "conduction_offset_eV": "The film's conduction edge less the substrate's.", "work_of_separation_J_per_m2": "The energy to part the interface into two relaxed slabs, with the film still strained.", "shortest_distance_across_A": "The shortest distance between an atom of the substrate and one of the film.", "interface_dipole_eV": "How far joining raises the film's levels against the substrate's, from where a common vacuum level puts them."}, "search": ["the learned potential PET-MAD, with D3's dispersion, relaxed 32 placings of 2 pairs of endings, and has a work of separation of 1.37 J/m² for this one", "SrTiO₃ ends, before relaxing and in one cell of its face, in TiO₂, SrO at 2.0 Å", "CaO ends, before relaxing and in one cell of its face, in CaO, CaO at 2.4 Å"], "other_endings": ["in the same DFT with SrTiO₃ ending in SrO, TiO₂ at 2.0 Å, which ranks 0.68 J/m² behind: valence offset −0.30 eV, conduction offset +1.67 eV, dipole +0.53 eV and work of separation 0.60 J/m², with a bare ionisation energy of 4.60 eV for SrTiO₃ and Ca–O nearest across (its joined cell's furthest atom, of Ca, moved 0.37 Å)"], "bonding": "shortest distance across 2.14 Å (O–Ti, the film's atom first); contacts within 1.17 times their covalent radii and 0.7 Å of both atoms' shortest: O–Ti 6.6 per nm² at 2.14–2.15 Å, Ca–O 13.1 per nm² at 2.29–2.64 Å", "structure": {"cell_A": [[7.804, 0.0, 0.0], [0.0, 7.804, 0.0], [0.0, 0.0, 50.4]], "symbols": "Sr O Ti O O Sr O Ti O O Sr O Ti O O Sr O Ti O O Sr O Ti O O Sr O Ti O O Sr O Ti O O Sr O Ti O O Sr O Ti O O Sr O Ti O O Sr O Ti O O Sr O Ti O O Sr O Ti O O Sr O Ti O O Sr O Ti O O Sr O Ti O O Sr O Ti O O Sr O Ti O O Sr O Ti O O Sr O Ti O O Ca O Ca O Ca O Ca O Ca O Ca O Ca O Ca O Ca O Ca O Ca O Ca O Ca O Ca O Ca O Ca O Ca O Ca O Ca O Ca O Ca O Ca O Ca O Ca O Ca O Ca O Ca O Ca O Ca O Ca O Ca O Ca O Ca O Ca O Ca O Ca O Ca O Ca O Ca O Ca O", "substrate_atoms": 100, "positions_from_the_learned_potential_A": [[0.0, 0.0, 7.27], [1.95, 1.95, 7.06], [1.95, 1.95, 8.96], [7.8, 1.95, 9.01], [1.95, 7.8, 9.0], [0.0, 0.0, 11.01], [1.95, 1.95, 10.97], [1.95, 1.95, 12.91], [0.0, 1.95, 12.91], [1.95, 0.0, 12.91], [0.0, 0.0, 14.86], [1.95, 1.95, 14.86], [1.95, 1.95, 16.81], [0.0, 1.95, 16.81], [1.95, 0.0, 16.81], [0.0, 0.0, 18.76], [1.95, 1.95, 18.76], [1.94, 1.97, 20.7], [7.79, 2.0, 20.67], [1.9, 7.78, 20.73], [7.8, 0.01, 22.63], [1.81, 1.94, 22.65], [1.79, 1.71, 24.57], [7.74, 1.88, 24.65], [2.03, 7.7, 24.43], [0.0, 3.9, 7.27], [1.95, 5.85, 7.06], [1.95, 5.85, 8.96], [7.8, 5.85, 9.01], [1.95, 3.9, 9.0], [0.0, 3.9, 11.01], [1.95, 5.85, 10.97], [1.95, 5.85, 12.91], [0.0, 5.85, 12.91], [1.95, 3.9, 12.91], [0.0, 3.9, 14.86], [1.95, 5.85, 14.86], [1.95, 5.85, 16.81], [0.0, 5.85, 16.81], [1.95, 3.9, 16.81], [0.0, 3.9, 18.76], [1.95, 5.85, 18.76], [1.92, 5.85, 20.7], [0.02, 5.8, 20.67], [2.02, 3.88, 20.66], [7.8, 3.9, 22.8], [1.97, 5.7, 22.65], [2.2, 5.7, 24.56], [0.07, 5.92, 24.65], [2.01, 3.83, 24.65], [3.91, 0.0, 7.27], [5.85, 1.95, 7.06], [5.85, 1.95, 8.96], [3.9, 1.95, 9.01], [5.85, 7.8, 9.0], [3.9, 0.0, 11.01], [5.85, 1.95, 10.97], [5.85, 1.95, 12.91], [3.9, 1.95, 12.91], [5.85, 0.0, 12.91], [3.9, 0.0, 14.86], [5.85, 1.95, 14.86], [5.85, 1.95, 16.81], [3.9, 1.95, 16.81], [5.85, 0.0, 16.81], [3.9, 0.0, 18.76], [5.85, 1.95, 18.76], [5.87, 1.97, 20.7], [3.89, 1.9, 20.73], [5.91, 0.02, 20.73], [3.9, 0.0, 22.58], [5.84, 2.1, 22.65], [5.6, 2.11, 24.57], [3.79, 1.89, 24.43], [5.77, 0.11, 24.43], [3.91, 3.9, 7.27], [5.85, 5.85, 7.06], [5.85, 5.85, 8.96], [3.9, 5.85, 9.01], [5.85, 3.9, 9.0], [3.9, 3.9, 11.01], [5.85, 5.85, 10.97], [5.85, 5.85, 12.91], [3.9, 5.85, 12.91], [5.85, 3.9, 12.91], [3.9, 3.9, 14.86], [5.85, 5.85, 14.86], [5.85, 5.85, 16.81], [3.9, 5.85, 16.81], [5.85, 3.9, 16.81], [3.9, 3.9, 18.76], [5.85, 5.85, 18.76], [5.85, 5.84, 20.7], [3.93, 5.9, 20.73], [5.79, 3.92, 20.67], [3.9, 3.9, 22.62], [6.0, 5.87, 22.65], [6.01, 6.1, 24.57], [4.01, 5.92, 24.43], [5.8, 3.97, 24.65], [0.0, 3.9, 43.34], [0.78, 6.24, 43.32], [0.79, 6.25, 41.02], [7.8, 3.9, 41.01], [0.0, 3.9, 38.66], [0.78, 6.25, 38.66], [0.78, 6.25, 36.29], [0.0, 3.9, 36.29], [0.0, 3.9, 33.92], [0.78, 6.25, 33.92], [0.78, 6.25, 31.55], [0.0, 3.9, 31.55], [0.01, 3.9, 29.32], [0.72, 6.32, 29.2], [0.4, 6.14, 26.9], [0.0, 3.9, 27.16], [1.56, 0.78, 43.34], [2.34, 3.12, 43.32], [2.35, 3.12, 41.02], [1.56, 0.78, 41.01], [1.56, 0.78, 38.66], [2.34, 3.12, 38.66], [2.34, 3.12, 36.29], [1.56, 0.78, 36.29], [1.56, 0.78, 33.92], [2.34, 3.12, 33.92], [2.34, 3.12, 31.55], [1.56, 0.78, 31.55], [1.66, 0.81, 29.16], [2.42, 3.19, 29.21], [2.24, 3.51, 26.9], [1.86, 1.32, 26.65], [4.69, 2.34, 43.34], [5.46, 4.68, 43.32], [5.47, 4.68, 41.02], [4.68, 2.34, 41.01], [4.68, 2.34, 38.66], [5.47, 4.68, 38.66], [5.47, 4.68, 36.29], [4.68, 2.34, 36.29], [4.68, 2.34, 33.92], [5.47, 4.68, 33.92], [5.47, 4.68, 31.55], [4.68, 2.34, 31.55], [4.71, 2.25, 29.16], [5.39, 4.62, 29.21], [5.57, 4.3, 26.9], [5.22, 2.05, 26.65], [6.25, 7.02, 43.34], [7.02, 1.56, 43.32], [7.03, 1.56, 41.02], [6.24, 7.03, 41.01], [6.25, 7.03, 38.66], [7.03, 1.56, 38.66], [7.03, 1.56, 36.29], [6.25, 7.03, 36.29], [6.25, 7.03, 33.92], [7.03, 1.56, 33.92], [7.03, 1.56, 31.55], [6.25, 7.03, 31.55], [6.15, 7.0, 29.16], [7.09, 1.49, 29.2], [7.41, 1.67, 26.9], [5.95, 6.48, 26.66], [3.13, 5.46, 43.34], [3.9, 7.8, 43.32], [3.91, 0.0, 41.02], [3.12, 5.46, 41.01], [3.12, 5.47, 38.66], [3.9, 0.0, 38.66], [3.9, 0.0, 36.29], [3.12, 5.47, 36.29], [3.12, 5.47, 33.92], [3.9, 0.0, 33.92], [3.9, 0.0, 31.55], [3.12, 5.47, 31.55], [3.1, 5.56, 29.16], [3.9, 0.0, 29.2], [3.9, 7.8, 26.28], [2.59, 5.76, 26.66]], "relaxed_positions_A": [[0.0, 0.0, 7.27], [1.95, 1.95, 7.06], [1.95, 1.95, 8.96], [7.8, 1.95, 9.01], [1.95, 7.8, 9.0], [0.0, 0.0, 11.01], [1.95, 1.95, 10.97], [1.95, 1.95, 12.91], [0.0, 1.95, 12.91], [1.95, 0.0, 12.91], [0.0, 0.0, 14.86], [1.95, 1.95, 14.86], [1.95, 1.95, 16.81], [0.0, 1.95, 16.81], [1.95, 0.0, 16.81], [0.0, 0.0, 18.76], [1.95, 1.95, 18.76], [1.95, 1.97, 20.7], [7.78, 1.98, 20.67], [1.92, 7.78, 20.73], [7.8, 0.0, 22.63], [1.81, 1.93, 22.65], [1.8, 1.7, 24.57], [7.73, 1.88, 24.65], [2.04, 7.69, 24.45], [0.0, 3.9, 7.27], [1.95, 5.85, 7.06], [1.95, 5.85, 8.96], [7.8, 5.85, 9.01], [1.95, 3.9, 9.0], [0.0, 3.9, 11.01], [1.95, 5.85, 10.97], [1.95, 5.85, 12.91], [0.0, 5.85, 12.91], [1.95, 3.9, 12.91], [0.0, 3.9, 14.86], [1.95, 5.85, 14.86], [1.95, 5.85, 16.81], [0.0, 5.85, 16.81], [1.95, 3.9, 16.81], [0.0, 3.9, 18.76], [1.95, 5.85, 18.76], [1.93, 5.85, 20.7], [0.02, 5.82, 20.67], [1.99, 3.88, 20.67], [7.8, 3.9, 22.82], [1.97, 5.71, 22.65], [2.2, 5.7, 24.57], [0.07, 5.92, 24.65], [2.0, 3.83, 24.65], [3.91, 0.0, 7.27], [5.85, 1.95, 7.06], [5.85, 1.95, 8.96], [3.9, 1.95, 9.01], [5.85, 7.8, 9.0], [3.9, 0.0, 11.01], [5.85, 1.95, 10.97], [5.85, 1.95, 12.91], [3.9, 1.95, 12.91], [5.85, 0.0, 12.91], [3.9, 0.0, 14.86], [5.85, 1.95, 14.86], [5.85, 1.95, 16.81], [3.9, 1.95, 16.81], [5.85, 0.0, 16.81], [3.9, 0.0, 18.76], [5.85, 1.95, 18.76], [5.87, 1.96, 20.7], [3.88, 1.92, 20.73], [5.89, 0.02, 20.73], [3.9, 0.0, 22.58], [5.83, 2.09, 22.65], [5.61, 2.1, 24.57], [3.79, 1.89, 24.45], [5.77, 0.11, 24.45], [3.91, 3.9, 7.27], [5.85, 5.85, 7.06], [5.85, 5.85, 8.96], [3.9, 5.85, 9.01], [5.85, 3.9, 9.0], [3.9, 3.9, 11.01], [5.85, 5.85, 10.97], [5.85, 5.85, 12.91], [3.9, 5.85, 12.91], [5.85, 3.9, 12.91], [3.9, 3.9, 14.86], [5.85, 5.85, 14.86], [5.85, 5.85, 16.81], [3.9, 5.85, 16.81], [5.85, 3.9, 16.81], [3.9, 3.9, 18.76], [5.85, 5.85, 18.76], [5.86, 5.83, 20.7], [3.92, 5.89, 20.73], [5.81, 3.92, 20.67], [3.9, 3.9, 22.62], [5.99, 5.87, 22.65], [6.0, 6.1, 24.57], [4.02, 5.92, 24.45], [5.8, 3.97, 24.65], [0.0, 3.9, 43.34], [0.78, 6.24, 43.32], [0.78, 6.24, 41.02], [7.8, 3.9, 41.02], [0.0, 3.9, 38.66], [0.78, 6.24, 38.66], [0.78, 6.24, 36.29], [0.0, 3.9, 36.29], [0.0, 3.9, 33.92], [0.78, 6.24, 33.92], [0.78, 6.24, 31.55], [0.0, 3.9, 31.55], [0.0, 3.9, 29.32], [0.72, 6.32, 29.21], [0.41, 6.14, 26.9], [0.0, 3.9, 27.16], [1.56, 0.78, 43.34], [2.34, 3.12, 43.32], [2.34, 3.12, 41.02], [1.56, 0.78, 41.02], [1.56, 0.78, 38.66], [2.34, 3.12, 38.66], [2.34, 3.12, 36.29], [1.56, 0.78, 36.29], [1.56, 0.78, 33.92], [2.34, 3.12, 33.92], [2.34, 3.12, 31.55], [1.56, 0.78, 31.55], [1.66, 0.81, 29.16], [2.41, 3.18, 29.21], [2.24, 3.49, 26.9], [1.84, 1.31, 26.67], [4.68, 2.34, 43.34], [5.46, 4.68, 43.32], [5.47, 4.68, 41.02], [4.68, 2.34, 41.02], [4.68, 2.34, 38.66], [5.46, 4.68, 38.66], [5.46, 4.68, 36.29], [4.68, 2.34, 36.29], [4.68, 2.34, 33.92], [5.46, 4.68, 33.92], [5.46, 4.68, 31.55], [4.68, 2.34, 31.55], [4.71, 2.25, 29.16], [5.39, 4.62, 29.21], [5.57, 4.32, 26.9], [5.21, 2.06, 26.68], [6.25, 7.02, 43.34], [7.02, 1.56, 43.32], [7.03, 1.56, 41.02], [6.24, 7.02, 41.02], [6.24, 7.02, 38.66], [7.02, 1.56, 38.66], [7.02, 1.56, 36.29], [6.24, 7.02, 36.29], [6.24, 7.02, 33.92], [7.02, 1.56, 33.92], [7.02, 1.56, 31.55], [6.24, 7.02, 31.55], [6.15, 7.0, 29.16], [7.09, 1.49, 29.21], [7.39, 1.67, 26.9], [5.97, 6.5, 26.68], [3.12, 5.46, 43.34], [3.9, 7.8, 43.32], [3.91, 0.0, 41.02], [3.12, 5.46, 41.02], [3.12, 5.46, 38.66], [3.9, 0.0, 38.66], [3.9, 0.0, 36.29], [3.12, 5.46, 36.29], [3.12, 5.46, 33.92], [3.9, 0.0, 33.92], [3.9, 0.0, 31.55], [3.12, 5.46, 31.55], [3.09, 5.56, 29.16], [3.9, 0.0, 29.21], [3.9, 7.8, 26.29], [2.59, 5.74, 26.68]], "largest_force_eV_per_A": 0.008}, "run_times": ["structure search with the learned potential PET-MAD and D3 (180 atoms): 461 s on 16 vCPUs (AMD EPYC).", "r²SCAN+rVV10 potentials and edges of a bulk crystal in our DFT code, 2 runs (2 to 5 atoms): 4 s each on 16 vCPUs (AMD EPYC).", "HSE06 band edges of a bulk crystal in our DFT code, 2 runs (2 to 5 atoms): 5 to 9 s each on 16 vCPUs (AMD EPYC, Intel Xeon).", "r²SCAN+rVV10 relaxation of a slab in our DFT code, 5 runs (80 to 180 atoms): 42 to 297 s each on 16 vCPUs (AMD EPYC, Intel Xeon).", "r²SCAN+rVV10 single point of a slab in our DFT code, 5 runs (80 to 180 atoms): 31 to 547 s each on 16 vCPUs (AMD EPYC)."]}